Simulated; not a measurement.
{"title": "Diffusion of N through Fe, as an interstitial", "series": ["Light impurities in Fe, between the sites", "N in elemental metals, between the sites"], "method": "Plane-wave PAW DFT in VASP 6.6.1, in a neutral periodic cell of the ideal crystal, of fixed size, with no spin–orbit coupling. The crystal is treated as wholly ferromagnetic, even above its Curie point, and RPBE leads since r²SCAN overstates such metals' magnetism. No other magnetic order was tried. The learned potentials PET-OMat-S 1.0 and PET-MAD-S 1.6 proposed structures and shaped the optimiser's steps, and give none of the values. PET-MAD-S 1.6 found no usable interstitial path here. RPBE relaxed them with quicker settings: a coarse 2×2×2 k-mesh, a smearing of 0.2 eV, a cutoff of 400 eV, and softer PAW datasets, some with fewer semicore shells. Those also gave the guest's force constants, by central differences with the host held still. Its final energies are single points at 500 eV, with the recommended or harder datasets, on a 5×5×5 mesh in the coarse mesh's density (Harris's energy), extrapolated from a smearing of 0.1 eV to none. For those each structure was given any symmetry that it had within 0.1 Å, and stretched to those datasets' lattice, which was relaxed at 800 eV. r²SCAN and PBEsol gave single points at those structures on the coarse mesh, stretched to each one's own lattice, and take RPBE's correction for the mesh and its force constants. Each relaxed its own gases and elements.", "search": "Between them the potentials found 8 forms and tried 19 paths. RPBE's runs on those that could matter numbered 2 for single points, 1 for relaxations and 1 for searches for saddles. Each new saddle that converged was followed down to its ends. Twenty random cases were searched again, harder and from another seed but with the same potentials. They gave no path that was over 0.02 eV (1%) lower. The guest may push out a host atom that stays near, but the crystal has no other defect. In a real film, grain boundaries are often much faster than the lattice.", "definitions": "A migration barrier is the highest saddle of the lowest path found on which the guest can travel without end in those directions, over its lowest form. Directions are on the conventional cell's three axes. The diffusivity is a lone interstitial's, from harmonic transition-state theory for each hop found, summed over the crystal's network of them. It counts only the guest's own vibrations, and leaves out the host's, tunnelling, recrossing, expansion, melting and changes of phase. The theory fails where a barrier is under a few kT, and an error of 0.1 eV is 0.75 decades at 400 °C. The activation energy and D₀ are those of the tangent to ln D against 1/kT. The permeability is the interstitials' steady flux times a film's thickness, with 1 bar of each named gas on one side and no guest on the other. It assumes a dilute solution, surfaces in equilibrium with the gases, and that no compound of the guest forms, so under a reactive gas it's only a coefficient, to be scaled down to the guest's real activity. A relaxation volume is the defect's swelling of the crystal at a fixed shape: the rise in the cell's pressure times its volume, over the bulk modulus for an even scaling of the perfect crystal. A free crystal's can differ much where the crystal is anisotropic or its atoms shift under pressure, and a small one even in sign. The strain energy is roughly what the even swelling would release, and hasn't been taken off.", "known_errors": "The main method was set against measurements of B, C, N or O in metals, few of which are the metals of chips: 17 activation energies were off by 11% on average (0.16 eV, at worst 0.59, and 8 too high), and their changes between hosts by 43%, with the right sign in 26 of the 27 large ones; 14 diffusivities were off by 1.3 decades on average (at worst 2.8, and 2 too high). That missed our marks for the diffusivities. Any other quantity here is unchecked. In tests, a still finer mesh moved barriers by up to 0.04 eV (3%) in eight cases, harder datasets at 600 eV by up to 0.01 eV (1%) in six, and a self-consistent density by as much in five. The fine mesh's own correction can be 0.2 eV (about 10%), so the path that the coarse one chose may not be quite the lowest. The cell's size wasn't tested. Relaxation volumes come from the coarse mesh, and were up to 12% off for five interstitials, and probably about 20% for copper's vacancy, though one doubtful test gave 50%. A hop that seemed to lie well under the highest had only one single point, which can miss its top.", "host": {"name": "Fe", "structure": "body-centred cubic", "space_group": "Im-3m (229)", "RPBE lattice constants, Å": [2.862, 2.862, 2.862], "RPBE bulk modulus, under a uniform stretch with no relaxation, GPa": 164, "supercell": "108 sites, about 12 Å or more from their images", "moment, μB per atom": {"RPBE": 2.27, "r²SCAN": 2.71, "PBEsol": 2.08}}, "traps": "In RPBE, a vacancy binds this guest by 0.71 eV. Such traps lower the effective diffusivity, but not the steady permeation by interstitials.", "values": {"migration barrier in all three dimensions, eV": {"static": {"RPBE": 0.77, "r²SCAN": 0.96, "PBEsol": 0.66}, "with zero-point energies": {"RPBE": 0.76, "r²SCAN": 0.95, "PBEsol": 0.64}}, "agreement": "RPBE, r²SCAN and PBEsol put the lowest static barrier from 0.66 to 0.96 eV, a spread of 39% of RPBE's value. Only RPBE is at its own minimum and saddle, which may explain part of that.", "diffusivity": {"log₁₀ D, with D in m²/s": {"100 °C": {"RPBE": -17.4, "r²SCAN": -19.9, "PBEsol": -15.8}, "400 °C": {"RPBE": -12.8, "r²SCAN": -14.2, "PBEsol": -11.9}, "800 °C": {"RPBE": -10.6, "r²SCAN": -11.5, "PBEsol": -10.0}}, "activation energy at 400 °C, eV": {"RPBE": 0.77, "r²SCAN": 0.96, "PBEsol": 0.66}, "log₁₀ D₀ at 400 °C, with D₀ in m²/s": {"RPBE": -7.0, "r²SCAN": -7.0, "PBEsol": -7.0}}, "log₁₀ of the permeability, in atoms m⁻¹ s⁻¹": {"under N₂": {"100 °C": {"RPBE": 3.2, "r²SCAN": 9.3, "PBEsol": 9.4}, "400 °C": {"RPBE": 9.8, "r²SCAN": 13.2, "PBEsol": 13.3}, "800 °C": {"RPBE": 13.0, "r²SCAN": 15.1, "PBEsol": 15.1}}, "under NH₃ and H₂": {"100 °C": {"RPBE": 2.1, "r²SCAN": 6.0, "PBEsol": 2.9}, "400 °C": {"RPBE": 11.8, "r²SCAN": 13.9, "PBEsol": 12.2}, "800 °C": {"RPBE": 16.5, "r²SCAN": 17.8, "PBEsol": 16.7}}}}, "the lowest form, in RPBE": {"form": "The guest lies 1.43 Å from the nearest site, which is one of Fe.", "guest's nearest atoms' distances, Å": {"Fe": [1.77, 1.77, 1.99, 1.99, 1.99, 1.99]}, "guest's Bader charge, e": -1.21, "guest's Bader volume, Å³": 7.9, "guest's moment, μB": -0.11, "change in the cell's moment, μB": 0.4, "quanta of the guest's vibrations, meV": [45, 45, 98], "relaxation volume, Å³": 11.6, "strain energy of the fixed cell, eV": 0.05, "atoms around the guest (x y z from it, Å)": "Fe 0.00 0.00 -1.77; Fe 0.00 0.00 1.77; Fe 1.40 -1.40 0.00; Fe -1.40 1.40 0.00; Fe -1.40 -1.40 0.00; Fe 1.40 1.40 0.00; Fe 2.87 0.00 1.46; Fe 0.00 2.87 1.46; Fe 0.00 -2.87 -1.46; Fe -2.87 0.00 -1.46; Fe 0.00 -2.87 1.46; Fe -2.87 0.00 1.46; Fe 2.87 0.00 -1.46; Fe 0.00 2.87 -1.46"}, "the highest saddle for travel in all three dimensions, in RPBE": {"on a hop in which": "the guest moves 1.43 Å", "form": "The guest lies 1.6 Å from the nearest site, which is one of Fe.", "guest's nearest atoms' distances, Å": {"Fe": [1.8, 1.8, 1.8, 1.8]}, "guest's Bader charge, e": -1.11, "guest's Bader volume, Å³": 8.1, "guest's moment, μB": -0.12, "change in the cell's moment, μB": -0.9, "quanta of the guest's vibrations across the path, meV": [78, 78], "relaxation volume, Å³": 11.3, "strain energy of the fixed cell, eV": 0.05, "atoms around the guest (x y z from it, Å)": "Fe 0.73 1.64 0.00; Fe -0.73 0.00 -1.64; Fe 0.73 -1.64 0.00; Fe -0.73 0.00 1.64; Fe 2.13 0.00 1.42; Fe -2.13 1.42 0.00; Fe -2.13 -1.42 0.00; Fe 2.13 0.00 -1.42; Fe 0.73 -1.46 -2.90; Fe -0.73 2.90 1.46; Fe 0.73 1.46 2.90; Fe -0.73 -2.90 -1.46; Fe 0.73 -1.46 2.90; Fe -0.73 -2.90 1.46; Fe 0.73 1.46 -2.90; Fe -0.73 2.90 -1.46"}, "path": {"about": "These hops can be repeated without end, with any steps between forms that differ by under 0.35 Å, which are taken to have no barrier and aren't listed. Energies here are RPBE's with the quicker settings, which can be 0.1 eV or more off, over form A, which is the lowest. A form with no energy wasn't fully relaxed in DFT, and its shape may be a learned potential's.", "forms": {"A": {"energy, eV": 0.0, "form": "The guest lies 1.43 Å from the nearest site, which is one of Fe.", "guest's nearest atoms' distances, Å": {"Fe": [1.77, 1.77, 1.99, 1.99, 1.99, 1.99]}}}, "hops": [{"from": "A", "to": "A", "in which": "the guest moves 1.43 Å", "top, eV": 0.73}]}, "run_times": ["a perfect crystal, relaxed in r²SCAN in VASP, 2 runs (1 atoms): 82 to 92 s each on 32 vCPUs (AMD EPYC, Intel Xeon).", "a perfect crystal, relaxed in PBEsol in VASP, 2 runs (1 atoms): 87 to 93 s each on 32 vCPUs (AMD EPYC).", "a perfect crystal, relaxed in RPBE in VASP, 3 runs (1 atoms): 46 to 100 s each on 32 vCPUs (AMD EPYC, Intel Xeon).", "a reference gas, relaxed in r²SCAN in VASP, with its vibrations, 3 runs (2 to 4 atoms): 197 to 542 s each on 16 vCPUs (AMD EPYC).", "a reference gas, relaxed in PBEsol in VASP, with its vibrations, 3 runs (2 to 4 atoms): 131 to 211 s each on 16 vCPUs (AMD EPYC).", "a reference gas, relaxed in RPBE in VASP, with its vibrations, 3 runs (2 to 4 atoms): 90 to 210 s each on 16 vCPUs (AMD EPYC).", "single points in RPBE in VASP, with Bader charges by critic2, and RPBE's levels on the fine mesh, 3 runs (108 to 109 atoms): 3,296 to 5,500 s each on 32 vCPUs (AMD EPYC).", "a r²SCAN single point in VASP, on the coarse mesh, 3 runs (108 to 109 atoms): 3,736 to 5,756 s each on 16 vCPUs (AMD EPYC).", "a PBEsol single point in VASP, on the coarse mesh, 3 runs (108 to 109 atoms): 2,928 to 4,128 s each on 16 vCPUs (AMD EPYC).", "a search for forms and paths with the learned potential PET-OMat-S 1.0, which only proposes structures (109 atoms): 519 s on 8 vCPUs (AMD EPYC).", "a search for forms and paths with the learned potential PET-MAD-S 1.6, which only proposes structures (109 atoms): 189 s on 8 vCPUs (AMD EPYC).", "the choice of the next runs, with any further paths from the learned potential PET-OMat-S 1.0, 3 runs: 2 to 3 s each on 4 vCPUs (AMD EPYC, Intel Xeon).", "a RPBE single point in VASP, to screen a proposed structure, 2 runs (109 atoms): 1,358 to 1,371 s each on 16 vCPUs (Intel Xeon).", "a RPBE relaxation in VASP, with the guest's force constants (109 atoms): 4,296 s on 32 vCPUs (Intel Xeon).", "a RPBE search for a saddle in VASP, with the guest's force constants and a descent to its ends (109 atoms): 6,699 s on 32 vCPUs (AMD EPYC)."]}